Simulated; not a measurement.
{"material": "P4₂/mnm MgF₂(101) on R-3c IrF₃(11-20)", "family": "junctions of semiconductors and insulators", "design": {"substrate": "IrF3", "film": "MgF2", "fit": 1}, "method": "One abrupt interface between two stoichiometric slabs in vacuum, at 0 K, with the film strained to the substrate. Indices are on the axes of each space group's standard setting. Each crystal was relaxed beforehand in r²SCAN+rVV10 in VASP. The learned potential PET-MAD ranked its faces and endings, and with D3 chose the arrangement, and but for magnetic metals and some other magnets set the film's thinning and inner displacements and each slab's far face, which DFT holds as they are. r²SCAN+rVV10 in our DFT code (PAW, 480 eV, dipole correction) relaxed up to 6 Å on each side of the interface, and the same atoms of each slab alone, for up to three pairs of endings. The values are those of the pair with the highest work of separation less the cost of its two cuts, which is the potential's less what the bare slabs gain in DFT. Band edges are those of the unstrained bulk crystals in HSE06, plus any spin–orbit shift from r²SCAN in VASP, lined up by the atoms' potentials in each slab's middle, and followed to the interface along any field there.", "check_against_measurements": {"summary": "The valence offsets were compared with published measurements on 103 pairs, whatever face was measured, and the conduction offsets on 40, many of them derived from measured gaps. They were 0.91 and 0.93 eV off (root mean square). Half of the valence offsets were within 0.38 eV, but 19 missed by over 1 eV, and the worst by 3.9 eV. Sorted afterwards, those with a face that is said to be made neutral by a partly filled plane, or with a warning of a field, did no better than predicting no change, and those with a gap of over 6 eV were about 1.2 eV off. The work and the dipole are unchecked. About a fifth of the library was added after this comparison: most of its magnets, ordered alloys and semimetals, every crystal of over 24 atoms, and those with Pr, Nd or a noble gas.", "properties": {"valence offset": {"bar": "missed, with a mean error in a change of 0.92 eV, against a bar of 0.35 and 1.76 for predicting no change", "least_change_taken_as_resolved": "0.95 eV"}, "conduction offset": {"bar": "missed, with a mean error in a change of 0.70 eV, against a bar of 0.35 and 1.42 for predicting no change", "least_change_taken_as_resolved": "0.95 eV"}}}, "known_limit": "Our DFT code often warns that a k-mesh, which is shifted off Γ, lacks the crystal's symmetry. For 107 bulk crystals with that warning, the HSE06 gaps were within 0.1 eV of VASP's. Its effect on the slabs is untested.", "warnings": ["Nothing tests how far the two crystals would react in time, or whether this interface could be grown. Other faces, endings or oxygen contents can give very different values."], "caution": "Some of these results are doubtful; see the notes after them.", "substrate": {"formula": "IrF3", "space_group": "R-3c", "lattice_lengths_A": [4.888, 4.888, 13.604], "face": "(11-20)", "cells_in_the_ending": 1, "outer_planes_before_relaxing": "F₃, Ir₂ at 0.9 Å, F₃ at 1.7 Å, F₃ at 2.5 Å", "on_the_relaxed_bare_face": "each element's outermost atom lies at a depth of 0.0 Å for F and 1.3 Å for Ir", "hse06_gap_eV": 3.23, "r2scan_rvv10_gap_without_spin_orbit_coupling_eV": 1.74, "spin_orbit_coupling_included": true, "bare_ionisation_energy_eV": 8.19, "bare_electron_affinity_eV": 4.96}, "film": {"formula": "MgF2", "space_group": "P4_2/mnm", "lattice_lengths_A": [4.586, 4.586, 3.027], "face": "(101)", "cells_in_the_ending": 1, "outer_planes_before_relaxing": "F₂, Mg₂ at 0.8 Å, F₂ at 1.5 Å, F₂ at 2.5 Å", "on_the_relaxed_bare_face": "each element's outermost atom lies at a depth of 0.0 Å for F and 0.8 Å for Mg", "note": "The lattice lengths are the unstrained crystal's, and the bare levels the strained film's.", "hse06_gap_eV": 9.63, "r2scan_rvv10_gap_without_spin_orbit_coupling_eV": 8.14, "spin_orbit_coupling_included": false, "bare_ionisation_energy_eV": 10.61, "bare_electron_affinity_eV": 0.98}, "fit": "3 cells of MgF₂(101) on 2 of IrF₃(11-20), with [11-1] along [2-201], in 76.8 Å² and 272 atoms; the film is strained by +2.7% and −1.1% in the plane and −0.4% along its normal", "values": {"valence_offset_eV": -4.0, "conduction_offset_eV": 2.41, "work_of_separation_J_per_m2": 2.26, "shortest_distance_across_A": 1.95, "interface_dipole_eV": -1.57, "alignment": "straddling (type I), with the lower conduction edge in IrF₃ and the higher valence edge in IrF₃"}, "standard_errors": {"work_of_separation_J_per_m2": 0.11, "interface_dipole_eV": 0.2, "shortest_distance_across_A": 0.01}, "definitions": {"valence_offset_eV": "The film's valence edge less the substrate's.", "conduction_offset_eV": "The film's conduction edge less the substrate's.", "work_of_separation_J_per_m2": "The energy to part the interface into two relaxed slabs, with the film still strained.", "shortest_distance_across_A": "The shortest distance between an atom of the substrate and one of the film.", "interface_dipole_eV": "How far joining raises the film's levels against the substrate's, from where a common vacuum level puts them.", "standard_errors": "Rough allowances for tied endings, a field in a slab, charge in r²SCAN's bands or a semimetal's gap on the k-mesh. They aren't statistical, and leave out the method's own error."}, "search": ["the learned potential PET-MAD, with D3's dispersion, relaxed 32 placings of 3 pairs of endings, and has a work of separation of 2.30 J/m² for this one", "IrF₃ ends, before relaxing and in one cell of its face, in F₃, Ir₂ at 0.9 Å, F₃ at 1.7 Å, F₃ at 2.5 Å", "MgF₂ ends, before relaxing and in one cell of its face, in F₂, Mg₂ at 0.8 Å, F₂ at 1.5 Å, F₂ at 2.5 Å"], "other_endings": ["in the same DFT with IrF₃ ending in F₂, F at 0.8 Å, Ir₂ at 1.7 Å, F₃ at 2.5 Å (the cut goes through a plane of F₃, and leaves it partly filled, with F₂), which ranks 0.03 J/m² behind: valence offset −4.00 eV, conduction offset +2.40 eV, dipole −1.98 eV and work of separation 2.27 J/m², with a bare ionisation energy of 8.58 eV for IrF₃ and F–Ir nearest across (its joined cell's furthest atom, of F, moved 3.26 Å; less sure, for states deep in a bare slab's gap, a rearranged joined cell, a rearranged bare slab and the start of a reaction or of mixing)", "in the same DFT with IrF₃ ending in F, F₂ at 0.8 Å, Ir₂ at 1.7 Å, F₃ at 2.5 Å (the cut goes through a plane of F₃, and leaves it partly filled, with F), which ranks 0.04 J/m² behind: valence offset −3.99 eV, conduction offset +2.41 eV, dipole −1.74 eV and work of separation 2.03 J/m², with a bare ionisation energy of 8.36 eV for IrF₃ and Mg–F nearest across (its joined cell's furthest atom, of F, moved 2.77 Å; less sure, for states deep in a bare slab's gap, a rearranged joined cell and a rearranged bare slab)", "another pair of endings ties with the first, in this ranking or in the potential's alone, so its values could have come first"], "bonding": "shortest distance across 1.95 Å (Mg–F, the film's atom first); contacts within 1.17 times their covalent radii and 0.7 Å of both atoms' shortest: Mg–F 7.8 per nm² at 1.95–2.09 Å, F–Ir 5.2 per nm² at 2.03–2.05 Å", "structure": {"cell_A": [[0.867, 7.188, 0.0], [-10.682, 0.0, 0.0], [0.0, 0.0, 53.76]], "symbols": "F F F Ir Ir F F F F F F Ir Ir F F F F F F Ir Ir F F F F F F Ir Ir F F F F F F Ir Ir F F F F F F Ir Ir F F F F F F Ir Ir F F F F F F Ir Ir F F F F F F Ir Ir F F F F F F Ir Ir F F F F F F Ir Ir F F F F F F Ir Ir F F F F F F Ir Ir F F F F F F Ir Ir F F F F F F Ir Ir F F F F F F Ir Ir F F F F F Mg Mg F F F F Mg Mg F F F F Mg Mg F F F F Mg Mg F F F F Mg Mg F F F F Mg Mg F F F F Mg Mg F F F F Mg Mg F F F F Mg Mg F F F F Mg Mg F F F F Mg Mg F F F F Mg Mg F F F F Mg Mg F F F F Mg Mg F F F F Mg Mg F F F F Mg Mg F F F F Mg Mg F F F F Mg Mg F F F F Mg Mg F F F F Mg Mg F F F F Mg Mg F F F F Mg Mg F F F F Mg Mg F F F F Mg Mg F F", "substrate_atoms": 128, "positions_from_the_learned_potential_A": [[-2.03, 5.41, 7.44], [-0.95, 2.8, 7.19], [-3.94, 0.85, 7.19], [-2.67, 0.03, 8.34], [-2.24, 3.6, 8.34], [-3.96, 4.28, 9.22], [-0.09, 6.5, 9.22], [-2.44, 1.81, 9.22], [-10.46, 1.8, 9.95], [-2.69, 6.59, 10.0], [-1.35, 4.2, 10.01], [0.41, 3.6, 10.83], [-9.8, 7.19, 10.82], [-1.71, 0.61, 11.64], [-3.2, 2.99, 11.64], [0.65, 5.39, 11.7], [-2.02, 5.39, 12.43], [-0.52, 2.95, 12.49], [-4.38, 0.65, 12.48], [-1.8, 7.19, 13.3], [-2.24, 3.59, 13.3], [-3.97, 4.23, 14.09], [-0.07, 6.55, 14.09], [-2.45, 1.8, 14.16], [0.22, 1.8, 14.88], [-2.74, 6.55, 14.95], [-1.3, 4.23, 14.95], [0.43, 3.59, 15.74], [0.87, 7.19, 15.74], [-1.73, 0.64, 16.53], [-3.18, 2.96, 16.53], [0.65, 5.39, 16.61], [-2.02, 5.39, 17.32], [-0.51, 2.96, 17.4], [-4.4, 0.64, 17.4], [-1.8, 7.19, 18.19], [-2.24, 3.59, 18.19], [-3.97, 4.23, 18.98], [-0.07, 6.55, 18.98], [-2.45, 1.8, 19.05], [0.22, 1.8, 19.77], [-2.74, 6.55, 19.84], [-1.3, 4.23, 19.84], [0.43, 3.59, 20.63], [0.87, 7.19, 20.63], [-1.73, 0.62, 21.44], [-3.18, 2.98, 21.44], [-10.03, 5.39, 21.5], [-2.02, 5.39, 22.25], [-0.52, 2.96, 22.29], [-4.39, 0.63, 22.29], [-2.66, 0.0, 23.11], [-2.24, 3.59, 23.11], [-3.97, 4.24, 23.93], [-0.05, 6.56, 23.89], [-2.45, 1.8, 23.98], [-10.39, 1.74, 24.68], [-2.73, 6.61, 24.78], [-1.29, 4.16, 24.78], [-4.94, 3.61, 25.56], [-5.35, 0.06, 25.56], [-1.57, 0.64, 26.52], [-3.33, 2.95, 26.52], [-4.64, 5.43, 26.46], [-7.38, 5.41, 7.44], [-6.29, 2.8, 7.19], [-9.28, 0.85, 7.19], [-8.01, 0.03, 8.34], [-7.58, 3.6, 8.34], [-9.3, 4.28, 9.22], [-5.43, 6.5, 9.22], [-7.78, 1.81, 9.22], [-5.12, 1.8, 9.95], [-8.03, 6.59, 10.0], [-6.69, 4.2, 10.01], [-4.93, 3.6, 10.83], [-4.45, 7.19, 10.82], [-7.05, 0.61, 11.64], [-8.54, 2.99, 11.64], [-4.69, 5.39, 11.7], [-7.36, 5.39, 12.43], [-5.86, 2.95, 12.49], [-9.72, 0.65, 12.48], [-7.14, 7.19, 13.3], [-7.58, 3.59, 13.3], [-9.31, 4.23, 14.09], [-5.41, 6.55, 14.09], [-7.79, 1.8, 14.16], [-5.12, 1.8, 14.88], [-8.08, 6.55, 14.95], [-6.64, 4.23, 14.95], [-4.91, 3.59, 15.74], [-4.47, 7.19, 15.74], [-7.07, 0.64, 16.53], [-8.52, 2.96, 16.53], [-4.69, 5.39, 16.61], [-7.36, 5.39, 17.32], [-5.85, 2.96, 17.4], [-9.74, 0.64, 17.4], [-7.14, 7.19, 18.19], [-7.58, 3.59, 18.19], [-9.31, 4.23, 18.98], [-5.41, 6.55, 18.98], [-7.79, 1.8, 19.05], [-5.12, 1.8, 19.77], [-8.08, 6.55, 19.84], [-6.64, 4.23, 19.84], [-4.91, 3.59, 20.63], [-4.47, 7.19, 20.63], [-7.06, 0.65, 21.44], [-8.53, 2.95, 21.43], [-4.69, 5.39, 21.5], [-7.36, 5.39, 22.22], [-5.84, 2.99, 22.3], [-9.74, 0.61, 22.29], [-7.13, 7.19, 23.09], [-7.58, 3.59, 23.08], [-9.34, 4.17, 23.87], [-5.38, 6.62, 23.9], [-7.79, 1.8, 23.95], [-5.17, 1.84, 24.68], [-8.08, 6.49, 24.71], [-6.64, 4.28, 24.7], [-10.21, 3.52, 25.55], [-9.79, 7.16, 25.55], [-7.04, 0.59, 26.44], [-8.51, 3.01, 26.42], [0.6, 5.35, 26.45], [-0.65, 7.12, 46.57], [-9.51, 4.93, 46.57], [-8.02, 4.05, 45.78], [-0.52, 5.4, 45.78], [-0.54, 3.44, 45.11], [-2.41, 5.61, 45.11], [0.22, 5.69, 44.0], [-8.61, 3.51, 44.01], [-0.13, 0.26, 43.29], [0.27, 3.83, 43.29], [-10.33, 2.0, 42.52], [-1.51, 4.16, 42.52], [-9.58, 4.26, 41.53], [-0.02, 6.88, 41.53], [-9.07, 6.01, 40.76], [-9.51, 2.41, 40.76], [-1.74, 5.36, 40.0], [-0.61, 2.73, 40.0], [-8.67, 2.81, 39.01], [-9.8, 5.43, 39.01], [-8.17, 4.55, 38.25], [-0.9, 5.75, 38.25], [-0.83, 3.9, 37.49], [-2.69, 6.07, 37.48], [-0.07, 6.14, 36.5], [-8.89, 3.98, 36.5], [-0.43, 0.7, 35.73], [0.0, 4.3, 35.73], [0.07, 2.45, 34.97], [-1.79, 4.61, 34.97], [-9.84, 4.69, 33.98], [-1.16, 0.13, 33.98], [-9.34, 6.44, 33.22], [-9.78, 2.84, 33.22], [-2.02, 5.8, 32.46], [-0.89, 3.18, 32.46], [-8.94, 3.26, 31.47], [0.61, 5.86, 31.48], [-8.45, 5.02, 30.65], [-1.17, 6.23, 30.73], [-1.17, 4.39, 29.97], [0.02, 1.84, 29.88], [-0.25, 6.66, 29.02], [-9.27, 4.38, 28.95], [-7.62, 3.61, 28.06], [-0.36, 4.84, 28.24], [-0.4, 3.03, 27.33], [-2.03, 5.3, 27.53], [-4.5, 4.73, 46.57], [-2.68, 2.54, 46.57], [-1.19, 1.66, 45.78], [-4.37, 3.0, 45.78], [-4.39, 1.05, 45.11], [-6.26, 3.21, 45.11], [-3.63, 3.29, 44.0], [-1.78, 1.12, 44.01], [-3.11, 5.05, 43.29], [-3.58, 1.44, 43.29], [-2.63, 6.79, 42.52], [-5.36, 1.77, 42.52], [-2.74, 1.86, 41.53], [-3.87, 4.49, 41.53], [-2.24, 3.61, 40.76], [-2.68, 0.02, 40.76], [-5.59, 2.96, 40.0], [-4.46, 0.33, 40.0], [-1.84, 0.41, 39.01], [-2.97, 3.03, 39.01], [-1.34, 2.16, 38.25], [-4.75, 3.35, 38.25], [-4.68, 1.51, 37.49], [-6.54, 3.67, 37.48], [-3.92, 3.75, 36.5], [-2.06, 1.58, 36.5], [-3.41, 5.49, 35.73], [-3.85, 1.9, 35.73], [-3.78, 0.05, 34.97], [-5.64, 2.22, 34.97], [-3.01, 2.29, 33.98], [-4.14, 4.92, 33.98], [-2.51, 4.04, 33.22], [-2.94, 0.45, 33.22], [-5.88, 3.39, 32.45], [-4.73, 0.78, 32.44], [-2.08, 0.87, 31.49], [-3.27, 3.45, 31.48], [-1.62, 2.62, 30.72], [-5.07, 3.78, 30.69], [-5.03, 1.94, 29.87], [-2.95, 6.6, 29.94], [-4.17, 4.17, 28.98], [-2.38, 2.0, 28.98], [-0.76, 1.22, 28.19], [-4.11, 2.33, 28.18], [-4.38, 0.53, 27.31], [-5.84, 2.95, 27.27], [-8.35, 2.33, 46.57], [-6.53, 0.14, 46.57], [-4.17, 6.45, 45.78], [-8.22, 0.6, 45.78], [-7.38, 5.84, 45.11], [-10.11, 0.81, 45.11], [-7.48, 0.9, 44.0], [-4.76, 5.91, 44.01], [-6.96, 2.66, 43.29], [-6.57, 6.23, 43.29], [-6.48, 4.4, 42.52], [-8.34, 6.56, 42.52], [-5.73, 6.66, 41.53], [-7.72, 2.09, 41.53], [-6.09, 1.21, 40.76], [-5.66, 4.81, 40.76], [-9.44, 0.56, 40.0], [-7.45, 5.13, 40.0], [-4.82, 5.2, 39.01], [-6.82, 0.64, 39.01], [-4.32, 6.95, 38.25], [-8.6, 0.96, 38.25], [-7.67, 6.3, 37.49], [-10.39, 1.28, 37.48], [-7.77, 1.35, 36.5], [-5.04, 6.37, 36.5], [-7.26, 3.1, 35.73], [-6.83, 6.69, 35.73], [-6.76, 4.84, 34.97], [-8.62, 7.01, 34.97], [-5.99, 7.09, 33.98], [-7.99, 2.52, 33.98], [-6.36, 1.64, 33.22], [-5.93, 5.24, 33.22], [-9.72, 1.0, 32.42], [-7.71, 5.58, 32.43], [-5.09, 5.63, 31.47], [-7.1, 1.08, 31.46], [-5.49, 0.2, 30.7], [-8.87, 1.44, 30.65], [-7.99, 6.79, 29.86], [-6.85, 4.12, 29.88], [-7.99, 1.82, 28.89], [-5.32, 6.75, 28.96], [-3.65, 5.89, 28.25], [-7.06, 7.14, 28.07], [-7.26, 5.37, 27.45], [-9.77, 0.52, 27.3]], "relaxed_positions_A": [[-2.03, 5.41, 7.44], [-0.95, 2.8, 7.19], [-3.94, 0.85, 7.19], [-2.67, 0.03, 8.34], [-2.24, 3.6, 8.34], [-3.96, 4.28, 9.22], [-0.09, 6.5, 9.22], [-2.44, 1.81, 9.22], [-10.46, 1.8, 9.95], [-2.69, 6.59, 10.0], [-1.35, 4.2, 10.01], [0.41, 3.6, 10.83], [-9.8, 7.19, 10.82], [-1.71, 0.61, 11.64], [-3.2, 2.99, 11.64], [0.65, 5.39, 11.7], [-2.02, 5.39, 12.43], [-0.52, 2.95, 12.49], [-4.38, 0.65, 12.48], [-1.8, 7.19, 13.3], [-2.24, 3.59, 13.3], [-3.97, 4.23, 14.09], [-0.07, 6.55, 14.09], [-2.45, 1.8, 14.16], [0.22, 1.8, 14.88], [-2.74, 6.55, 14.95], [-1.3, 4.23, 14.95], [0.43, 3.59, 15.74], [0.87, 7.19, 15.74], [-1.73, 0.64, 16.53], [-3.18, 2.96, 16.53], [0.65, 5.39, 16.61], [-2.02, 5.39, 17.32], [-0.51, 2.96, 17.4], [-4.4, 0.64, 17.4], [-1.8, 7.19, 18.19], [-2.24, 3.59, 18.19], [-3.97, 4.23, 18.98], [-0.07, 6.55, 18.98], [-2.45, 1.8, 19.05], [0.22, 1.8, 19.77], [-2.74, 6.55, 19.84], [-1.3, 4.23, 19.84], [0.43, 3.59, 20.63], [0.87, 7.19, 20.63], [-1.73, 0.62, 21.43], [-3.18, 2.97, 21.43], [-10.03, 5.39, 21.5], [-2.02, 5.39, 22.24], [-0.52, 2.96, 22.29], [-4.39, 0.63, 22.29], [-2.66, 0.0, 23.1], [-2.24, 3.59, 23.11], [-3.97, 4.24, 23.91], [-0.05, 6.56, 23.88], [-2.45, 1.8, 23.98], [-10.4, 1.74, 24.66], [-2.73, 6.61, 24.77], [-1.29, 4.17, 24.77], [-4.93, 3.6, 25.55], [-5.35, 0.06, 25.55], [-1.57, 0.64, 26.51], [-3.33, 2.95, 26.51], [-4.64, 5.43, 26.45], [-7.38, 5.41, 7.44], [-6.29, 2.8, 7.19], [-9.28, 0.85, 7.19], [-8.01, 0.03, 8.34], [-7.58, 3.6, 8.34], [-9.3, 4.28, 9.22], [-5.43, 6.5, 9.22], [-7.78, 1.81, 9.22], [-5.12, 1.8, 9.95], [-8.03, 6.59, 10.0], [-6.69, 4.2, 10.01], [-4.93, 3.6, 10.83], [-4.45, 7.19, 10.82], [-7.05, 0.61, 11.64], [-8.54, 2.99, 11.64], [-4.69, 5.39, 11.7], [-7.36, 5.39, 12.43], [-5.86, 2.95, 12.49], [-9.72, 0.65, 12.48], [-7.14, 7.19, 13.3], [-7.58, 3.59, 13.3], [-9.31, 4.23, 14.09], [-5.41, 6.55, 14.09], [-7.79, 1.8, 14.16], [-5.12, 1.8, 14.88], [-8.08, 6.55, 14.95], [-6.64, 4.23, 14.95], [-4.91, 3.59, 15.74], [-4.47, 7.19, 15.74], [-7.07, 0.64, 16.53], [-8.52, 2.96, 16.53], [-4.69, 5.39, 16.61], [-7.36, 5.39, 17.32], [-5.85, 2.96, 17.4], [-9.74, 0.64, 17.4], [-7.14, 7.19, 18.19], [-7.58, 3.59, 18.19], [-9.31, 4.23, 18.98], [-5.41, 6.55, 18.98], [-7.79, 1.8, 19.05], [-5.12, 1.8, 19.77], [-8.08, 6.55, 19.84], [-6.64, 4.23, 19.84], [-4.91, 3.59, 20.63], [-4.47, 7.19, 20.63], [-7.06, 0.65, 21.43], [-8.53, 2.94, 21.43], [-4.69, 5.39, 21.5], [-7.36, 5.39, 22.21], [-5.84, 2.98, 22.3], [-9.74, 0.62, 22.29], [-7.13, 7.19, 23.08], [-7.58, 3.59, 23.08], [-9.35, 4.17, 23.86], [-5.38, 6.61, 23.89], [-7.79, 1.8, 23.95], [-5.17, 1.84, 24.66], [-8.09, 6.49, 24.7], [-6.63, 4.28, 24.7], [-10.21, 3.53, 25.54], [-9.79, 7.16, 25.54], [-7.04, 0.59, 26.43], [-8.52, 3.01, 26.41], [0.61, 5.35, 26.45], [-0.65, 7.12, 46.58], [-9.51, 4.93, 46.58], [-8.02, 4.05, 45.79], [-0.52, 5.4, 45.79], [-0.54, 3.44, 45.12], [-2.41, 5.61, 45.12], [0.22, 5.69, 44.01], [-8.61, 3.51, 44.01], [-0.13, 0.26, 43.3], [0.27, 3.83, 43.3], [-10.33, 2.0, 42.53], [-1.51, 4.16, 42.53], [-9.57, 4.26, 41.53], [-0.02, 6.88, 41.53], [-9.07, 6.01, 40.77], [-9.51, 2.41, 40.77], [-1.74, 5.36, 40.01], [-0.61, 2.73, 40.0], [-8.67, 2.81, 39.02], [-9.8, 5.43, 39.02], [-8.17, 4.55, 38.25], [-0.9, 5.75, 38.25], [-0.83, 3.9, 37.49], [-2.69, 6.07, 37.49], [-0.07, 6.14, 36.5], [-8.89, 3.98, 36.5], [-0.43, 0.7, 35.74], [0.0, 4.3, 35.74], [0.07, 2.45, 34.98], [-1.79, 4.61, 34.97], [-9.84, 4.69, 33.99], [-1.16, 0.13, 33.99], [-9.34, 6.44, 33.22], [-9.78, 2.84, 33.22], [-2.02, 5.8, 32.45], [-0.89, 3.18, 32.46], [-8.94, 3.26, 31.47], [0.61, 5.86, 31.48], [-8.45, 5.02, 30.65], [-1.17, 6.23, 30.73], [-1.17, 4.39, 29.96], [0.02, 1.83, 29.88], [-0.25, 6.66, 29.02], [-9.28, 4.38, 28.95], [-7.62, 3.61, 28.05], [-0.36, 4.84, 28.23], [-0.39, 3.03, 27.32], [-2.03, 5.3, 27.51], [-4.5, 4.73, 46.58], [-2.68, 2.54, 46.58], [-1.19, 1.66, 45.79], [-4.37, 3.0, 45.79], [-4.39, 1.05, 45.12], [-6.26, 3.21, 45.12], [-3.63, 3.29, 44.01], [-1.78, 1.12, 44.01], [-3.11, 5.05, 43.3], [-3.58, 1.44, 43.3], [-2.63, 6.79, 42.53], [-5.36, 1.77, 42.53], [-2.74, 1.86, 41.53], [-3.87, 4.49, 41.53], [-2.24, 3.61, 40.77], [-2.68, 0.02, 40.77], [-5.59, 2.96, 40.01], [-4.46, 0.33, 40.0], [-1.84, 0.41, 39.02], [-2.97, 3.03, 39.02], [-1.34, 2.16, 38.25], [-4.75, 3.35, 38.25], [-4.68, 1.51, 37.49], [-6.54, 3.67, 37.49], [-3.92, 3.75, 36.5], [-2.06, 1.58, 36.5], [-3.41, 5.49, 35.74], [-3.85, 1.9, 35.74], [-3.78, 0.05, 34.98], [-5.64, 2.22, 34.97], [-3.01, 2.29, 33.99], [-4.14, 4.92, 33.99], [-2.51, 4.04, 33.22], [-2.94, 0.45, 33.22], [-5.88, 3.39, 32.45], [-4.73, 0.78, 32.44], [-2.08, 0.87, 31.49], [-3.27, 3.45, 31.48], [-1.62, 2.62, 30.72], [-5.08, 3.78, 30.69], [-5.02, 1.94, 29.87], [-2.95, 6.6, 29.93], [-4.17, 4.17, 28.98], [-2.38, 2.0, 28.98], [-0.76, 1.21, 28.19], [-4.11, 2.33, 28.18], [-4.39, 0.53, 27.3], [-5.84, 2.96, 27.26], [-8.35, 2.33, 46.58], [-6.53, 0.14, 46.58], [-4.17, 6.45, 45.79], [-8.22, 0.6, 45.79], [-7.38, 5.84, 45.12], [-10.11, 0.81, 45.12], [-7.48, 0.9, 44.01], [-4.76, 5.91, 44.01], [-6.96, 2.66, 43.3], [-6.57, 6.23, 43.3], [-6.48, 4.4, 42.53], [-8.34, 6.56, 42.53], [-5.72, 6.66, 41.53], [-7.72, 2.09, 41.53], [-6.09, 1.21, 40.77], [-5.66, 4.81, 40.77], [-9.44, 0.56, 40.01], [-7.44, 5.13, 40.0], [-4.82, 5.2, 39.02], [-6.82, 0.64, 39.02], [-4.32, 6.95, 38.25], [-8.6, 0.96, 38.25], [-7.67, 6.3, 37.49], [-10.39, 1.28, 37.49], [-7.76, 1.35, 36.5], [-5.04, 6.37, 36.5], [-7.26, 3.1, 35.74], [-6.83, 6.69, 35.74], [-6.76, 4.84, 34.98], [-8.62, 7.01, 34.97], [-5.99, 7.09, 33.99], [-7.99, 2.52, 33.99], [-6.36, 1.64, 33.22], [-5.93, 5.24, 33.22], [-9.72, 1.01, 32.42], [-7.71, 5.58, 32.43], [-5.09, 5.63, 31.46], [-7.1, 1.08, 31.46], [-5.49, 0.2, 30.69], [-8.86, 1.44, 30.64], [-7.99, 6.79, 29.85], [-6.85, 4.12, 29.87], [-7.99, 1.82, 28.88], [-5.32, 6.75, 28.95], [-3.65, 5.88, 28.24], [-7.06, 7.14, 28.06], [-7.27, 5.37, 27.44], [-9.77, 0.52, 27.29]], "largest_force_eV_per_A": 0.024}, "notes_on_the_results": {"warnings": ["Alone, the slab of IrF₃ has states deep in its gap, as a face that isn't fully reconstructed does. Its bare levels, the dipole and the work may therefore be far from a real surface's, and so may the line-up where the crystals hardly bond."]}, "run_times": ["structure search with the learned potential PET-MAD and D3 (272 atoms): 983 s on 16 vCPUs (Intel Xeon).", "r²SCAN+rVV10 potentials and edges of a bulk crystal in our DFT code, 2 runs (6 to 8 atoms): 3 to 5 s each on 16 vCPUs (AMD EPYC).", "HSE06 band edges of a bulk crystal in our DFT code, 2 runs (6 to 8 atoms): 5 to 9 s each on 16 vCPUs (AMD EPYC, Intel Xeon).", "r²SCAN+rVV10 relaxation of a slab in our DFT code, 7 runs (128 to 272 atoms): 91 to 981 s each on 16 vCPUs (AMD EPYC, Intel Xeon).", "r²SCAN+rVV10 single point of a slab in our DFT code, 7 runs (128 to 272 atoms): 74 to 424 s each on 16 vCPUs (AMD EPYC, Intel Xeon)."]}